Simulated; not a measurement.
{"series": "Adsorption of Mo(CO)6 on monoclinic HfO₂(-111)", "what_changes": "how the surface is ended", "about": "These values are gathered from the members' own records, and the series may have further members that aren't given here. A pair of members is compared in the methods that have both. The methods disagree on it if two put it in opposite orders, each by more than any stated margin, and it's otherwise too close to tell if one is within that margin. Signs are counted likewise. A percentage is null where the mean size is within the margin. Agreement between methods doesn't show that they're right.", "quantities": [{"quantity": "adsorption energy, in eV", "methods_and_checks": ["Plane-wave PAW DFT, with one adsorbate in a periodic slab's cell. A learned potential proposed the poses, r²SCAN+rVV10 relaxed the best, and the other functionals took its lowest structure, which they relaxed again on metals and left as it was elsewhere, so another form may be lower in them. Each value is for the lowest structure found in which the adsorbate stays whole, counted from the clean slab and the free adsorbate, and is negative for binding. A member that reacted in every start, or in effect in its lowest structure, is missing. Reactions weren't searched for and no barrier was calculated, so a member with no remark on a lower product may be only metastable too. Members can also differ in their cell, as each one's coverage shows, and unlike surfaces in their slab's thickness and in how fully they're ended."], "members": [{"member": "bare monoclinic HfO₂(-111)", "note": "0.8 per nm²; O bonded to the surface's Hf at 2.19 Å; its class is unchecked against measurements", "r²SCAN+rVV10": -1.53, "rev-vdW-DF2": -1.05, "RPBE-D3": -0.64, "HSE06-D3": -1.61, "ωB97M-V": -1.34}, {"member": "chlorinated monoclinic HfO₂(-111), with 2.3 terminal Cl and 6.9 bridging Cl per nm²", "note": "0.8 per nm²; no bond to the surface; its class is unchecked against measurements", "r²SCAN+rVV10": -0.48, "rev-vdW-DF2": -0.39, "RPBE-D3": -0.45, "HSE06-D3": -0.61, "ωB97M-V": -0.54}, {"member": "fluorinated monoclinic HfO₂(-111), with 18.3 F per nm²", "note": "0.8 per nm²; O bonded to the surface's Hf at 2.44 Å, with 1 Hf–F bond of the slab opened; counted from a metastable form of the clean slab; its class is unchecked against measurements", "r²SCAN+rVV10": -0.7, "rev-vdW-DF2": -0.44, "RPBE-D3": -0.31, "HSE06-D3": -0.8, "ωB97M-V": -0.72}, {"member": "hydroxylated monoclinic HfO₂(-111), with 2.3 terminal OH and 2.3 bridging OH per nm²", "note": "0.8 per nm²; O bonded to the surface's Hf at 2.22 Å, hydrogen-bonded, with 1 O–H bond of the slab opened; its class is unchecked against measurements", "r²SCAN+rVV10": -1.2, "rev-vdW-DF2": -0.75, "RPBE-D3": -0.38, "HSE06-D3": -1.21, "ωB97M-V": -0.97}, {"member": "hydroxylated monoclinic HfO₂(-111), with 2.3 terminal OH, 2.3 bridging OH and 2.3 H₂O per nm²", "note": "0.8 per nm²; O bonded to the surface's Hf at 2.58 Å, hydrogen-bonded; its class is unchecked against measurements", "r²SCAN+rVV10": -0.67, "rev-vdW-DF2": -0.48, "RPBE-D3": -0.48, "HSE06-D3": -0.76, "ωB97M-V": -0.68}], "agreement": {"margin": 0.05, "all methods": {"on_each_member's_sign": {"agree": 5, "disagree": 0}, "on_each_pair's_order": {"agree": 5, "disagree": 3, "too_close_to_tell": 2}}, "rev-vdW-DF2 against r²SCAN+rVV10": {"on_each_member's_sign": {"agree": 5, "disagree": 0}, "on_each_pair's_order": {"agree": 8, "disagree": 0, "too_close_to_tell": 2}, "mean_difference": 0.294, "mean_absolute_difference_as_percent_of_the_mean_size": 32.1, "mean_absolute_difference_in_changes_between_members_as_percent_of_their_mean_size": 39.5}, "RPBE-D3 against r²SCAN+rVV10": {"on_each_member's_sign": {"agree": 5, "disagree": 0}, "on_each_pair's_order": {"agree": 5, "disagree": 3, "too_close_to_tell": 2}, "mean_difference": 0.464, "mean_absolute_difference_as_percent_of_the_mean_size": 50.7, "mean_absolute_difference_in_changes_between_members_as_percent_of_their_mean_size": 89.4}, "HSE06-D3 against r²SCAN+rVV10": {"on_each_member's_sign": {"agree": 5, "disagree": 0}, "on_each_pair's_order": {"agree": 9, "disagree": 0, "too_close_to_tell": 1}, "mean_difference": -0.082, "mean_absolute_difference_as_percent_of_the_mean_size": 9.0, "mean_absolute_difference_in_changes_between_members_as_percent_of_their_mean_size": 9.9}, "ωB97M-V against r²SCAN+rVV10": {"on_each_member's_sign": {"agree": 5, "disagree": 0}, "on_each_pair's_order": {"agree": 9, "disagree": 0, "too_close_to_tell": 1}, "mean_difference": 0.066, "mean_absolute_difference_as_percent_of_the_mean_size": 11.1, "mean_absolute_difference_in_changes_between_members_as_percent_of_their_mean_size": 30.0}}}]}